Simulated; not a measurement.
{"formula": "KGdBeF6", "space_group": "P2_1/m", "property": "effective masses", "method": {"name": "r²SCAN without spin–orbit coupling or phonons, as the bare bands' conductivity masses, averaged over each edge's carriers at 300 K", "program": "The DFT code and BoltzTraP2 26.3.1"}, "notes": ["A carrier's mass is the harmonic mean over directions.", "The distance to the next band is the least at one k-point, among the states within 0.1 eV of the edge.", "A density-of-states mass is that of one band with both spins which would hold as many carriers.", "Spin–orbit coupling on its heavy atoms can change the masses markedly.", "The moments are held in their order, which a real crystal may have lost at 300 K. Another order, even of nearly the same energy, can halve or double a heavy mass.", "Values are capped at 50 mₑ. A heavier mass is only rough, and the interpolation's noise can make it far too light.", "Coordinates of k are in the reciprocal axes of the conventional cell.", "The remaining notes are on the crystal's structure and ground state.", "The gap of a halide in r²SCAN is typically 25 to 35% too narrow, by our tests.", "r²SCAN can choose the wrong magnetic order, or give one to a crystal that really has none."], "caution": "Some of these results are doubtful; see the notes after them.", "structure": {"cell": {"a": 6.316, "b": 5.923, "c": 7.03, "beta": 112.61}, "sites": [["K", "2e", 0.0693, 0.25, 0.2082], ["Gd", "2e", 0.3849, 0.25, 0.8193], ["Be", "2e", 0.7644, 0.25, 0.5324], ["F", "2e", 0.5439, 0.25, 0.5739], ["F", "2e", 0.9792, 0.25, 0.7379], ["F", "4f", 0.2266, 0.5405, 0.5965], ["F", "4f", 0.3151, 0.5023, 0.0383]], "relaxed_in": "r²SCAN", "starting_structure": "a guess, made by putting other elements into another crystal's structure, and relaxing or resizing it with learned potentials"}, "values": {"electron_mass_mₑ": "over 50", "electron_masses_by_direction_mₑ": {"along b": "over 50", "normal to the ab plane": "over 50", "along a": "over 50"}, "electron_density_of_states_mass_mₑ": "over 50", "conduction_bottom_at": "zone-boundary point k = (0, 0, 0.5)", "distance_to_the_next_conduction_band_of_its_spin_eV": 0.0, "distance_to_the_conduction_bottom_of_the_other_spin_eV": 1.35, "hole_mass_mₑ": 13, "hole_masses_by_direction_mₑ": {"along b": 7.5, "along c": 12, "normal to the bc plane": "over 50"}, "hole_density_of_states_mass_mₑ": 7.5, "effective_density_of_valence_states_at_300_K_per_cm3": 5.2e+20, "valence_top_at": "zone-boundary point k = (0, 0, 0.5)", "distance_to_the_next_valence_band_of_its_spin_eV": 0.0, "distance_to_the_valence_top_of_the_other_spin_eV": 0.29}, "ground_state": {"method": "r²SCAN", "program": "dft", "energy_above_hull_meV_per_atom": 0, "magnetic_order": "ferromagnetic", "kind_of_order_is_decided_in_this_method": false}, "notes_on_the_results": {"notes": ["Electrons, whose edge lies at the zone-boundary point k = (0, 0, 0.5): 110 mₑ along b, over 3900 normal to the ab plane and over 3900 along a, with a harmonic mean of 320. Their density-of-states mass, that of one band with both spins which would hold as many carriers as all their valleys do, is 53 mₑ. At the edge's own wavevector, the next band of its spin lies 0.01 eV higher. Among the states within 0.1 eV of the edge, that vertical distance falls to zero. The other spin's edge lies about 1.35 eV higher.", "Holes, whose edge lies at the zone-boundary point k = (0, 0, 0.5): 7.52 mₑ along b, 11.5 along c and 140 normal to the bc plane, with a harmonic mean of 13.2. Their density-of-states mass, that of one band with both spins which would hold as many carriers as all their valleys do, is 7.54 mₑ. At the edge's own wavevector, the next band of its spin lies 0.14 eV lower. Among the states within 0.1 eV of the edge, that vertical distance falls to zero. The other spin's edge lies about 0.29 eV lower.", "HSE06 puts the conduction bottom in the other spin, so the electrons' masses may differ from these.", "The conduction bottom is probably gadolinium's empty 4f level, as it chiefly was in 161 of the 162 similar crystals with such heavy electrons whose edges we analysed. The electrons' masses then depend strongly on where that level falls, and in one repeat a second code's was nearly three times as heavy.", "The remaining notes are on the crystal's structure and ground state.", "The magnetic order is undecided, since the lowest states are too close to rank with confidence.", "The gap depends on the order: in r²SCAN and on the same k-points, another state, with opposed spins and no net moment, has a gap that is 0.09 eV wider."], "on_the_method": {"known_error": "We have no test on magnets or on bands as narrow as its electrons' and holes', whose masses depend strongly on the functional, and whose real carriers often hop as small polarons."}}, "run_times": {"this_property": ["r²SCAN single point with band energies, 5 runs (18 atoms, 160 k-points, spin-polarised): from 24 s (bands at 77 k-points) to 48 s (bands at 320 k-points) on 16 vCPUs, summing to 2.6 min.", "BoltzTraP2, band interpolation and Boltzmann transport (18 atoms, 32 bands, 156 irreducible k-points): 9 s on 4 vCPUs (AMD EPYC).", "Together these used 42 vCPU-minutes."]}}